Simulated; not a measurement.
{"formula": "La2Al2Se", "space_group": "R-3m", "property": "Bader charges", "method": {"name": "r²SCAN+rVV10, with Bader's analysis of the density", "program": "our DFT code", "known_error": "In our tests on over 100 crystals, our DFT code's and VASP's mean charges of an element differed by 0.01 e in the median, and by about 0.3 e at most, in perchlorates, where our DFT code's match a calculation with all the electrons."}, "notes": ["A Bader charge is not an oxidation state: in a salt it's usually smaller, and in an alloy it also counts how the atoms share the space.", "Our own script averages the atoms' charges, and gives any maximum of the density on a bond between two like atoms of a non-metal or metalloid to those atoms.", "Electrons between the atoms, as in an electride, count as an atom's unless the density has a maximum there."], "values": {"mean_charges_e": {"La": 1.48, "Al": -0.76, "Se": -1.43}, "mean_basin_volumes_Å3": {"La": 24.5, "Al": 25.4, "Se": 33.6}}, "structure": {"cell": {"a": 4.376, "c": 24.149}, "sites": [["La", "6c", 0, 0, 0.4075], ["Al", "6c", 0, 0, 0.1729], ["Se", "3a", 0, 0, 0]], "relaxed_in": "r²SCAN+rVV10", "starting_structure": "a guess, made by putting other elements into another crystal's structure, and relaxing or resizing it with learned potentials"}, "ground_state": {"method": "r²SCAN+rVV10", "program": "our DFT code", "energy_above_hull_meV_per_atom": 0, "magnetic_order": "none"}, "run_times": {"this_property": ["Our DFT code, r²SCAN+rVV10 single point with Bader charges (5 atoms, 722 k-points): 17 s on 4 vCPUs (AMD EPYC)."]}}